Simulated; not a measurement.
{"formula": "CaYCu2", "space_group": "P4/mmm", "property": "plasma frequency and Fermi velocity", "method": {"name": "r²SCAN", "program": "The DFT code and BoltzTraP2 26.3.1", "known_error": "In our tests on 28 metals, its plasma frequencies missed the measured ones by 13% in the median and were mostly too high, most of all in the magnets Fe and FeSn, at 1.7 and 2.6 times the measured."}, "notes": ["BoltzTraP2 interpolated the bands from 224 irreducible k-points. The sums over the Fermi surface are at 300 K, without spin–orbit coupling. The plasma frequency is Drude's, unscreened. All electrons are taken to have one mean free path λ, which isn't calculated. Correlations that make electrons heavier are left out."], "values": {"plasma_frequency_eV": 5.01, "rms_fermi_velocity_1e5_m_per_s": 5.32, "resistivity_times_mean_free_path_1e-16_ohm_m2": 11.2, "lowest_plasma_frequency_eV": 4.45, "highest_plasma_frequency_eV": 5.27, "resistivity_times_mean_free_path_along_best_axis_1e-16_ohm_m2": 10.5, "resistivity_times_mean_free_path_along_worst_axis_1e-16_ohm_m2": 12.7}, "structure": {"cell": {"a": 3.5, "c": 7.056}, "sites": [["Ca", "1a", 0, 0, 0], ["Y", "1b", 0, 0, 0.5], ["Cu", "2h", 0.5, 0.5, 0.2827]], "relaxed_in": "r²SCAN", "starting_structure": "a guess, made by putting other elements into a known structure and scaling its cell"}, "ground_state": {"method": "r²SCAN", "program": "dft", "energy_above_hull_meV_per_atom": 63, "magnetic_order": "none"}, "notes_on_the_results": {"notes": ["The plasma frequency is 5.27 eV in the ab plane and 4.45 along c, with a root mean square of 5.01. On their own k-mesh, these sums have 0.73 states per eV and atom at the Fermi level.", "The resistivity times λ is 10.5 × 10⁻¹⁶ Ω m² in the ab plane and 12.7 along c, with a harmonic mean of 11.2."]}, "run_times": {"this_property": ["r²SCAN single point with band energies, 3 runs (4 atoms, 512 k-points): from 13 s (bands at 105 k-points) to 23 s (bands at 320 k-points) on 4 vCPUs (Intel Xeon), summing to 56 s.", "BoltzTraP2, band interpolation and Boltzmann transport, 2 runs (4 atoms, 4 bands): 6 s (105 irreducible k-points) and 6 s (224 irreducible k-points) on 4 vCPUs (AMD EPYC).", "Together these used 4.5 vCPU-minutes."]}}